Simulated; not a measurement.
{"material": "R-3m CdCN₂(01-12) on Fm-3m SrS(100)", "family": "junctions of semiconductors and insulators", "design": {"substrate": "SrS", "film": "CdCN2", "fit": 1}, "method": "One abrupt interface between two stoichiometric slabs in vacuum, at 0 K, with the film strained to the substrate. Indices are on the axes of each space group's standard setting. Each crystal was relaxed beforehand in r²SCAN+rVV10 in VASP. The learned potential PET-MAD ranked its faces and endings, and with D3 chose the arrangement, and but for magnetic metals and some other magnets set the film's thinning and inner displacements and each slab's far face, which DFT holds as they are. r²SCAN+rVV10 in our DFT code (PAW, 480 eV, dipole correction) relaxed up to 6 Å on each side of the interface, and the same atoms of each slab alone, for up to three pairs of endings. The values are those of the pair with the highest work of separation less the cost of its two cuts, which is the potential's less what the bare slabs gain in DFT. Band edges are those of the unstrained bulk crystals in HSE06, plus any spin–orbit shift from r²SCAN in VASP, lined up by the atoms' potentials in each slab's middle, and followed to the interface along any field there.", "check_against_measurements": {"summary": "The valence offsets were compared with published measurements on 103 pairs, whatever face was measured, and the conduction offsets on 40, many of them derived from measured gaps. They were 0.91 and 0.93 eV off (root mean square). Half of the valence offsets were within 0.38 eV, but 19 missed by over 1 eV, and the worst by 3.9 eV. Sorted afterwards, those with a face that is said to be made neutral by a partly filled plane, or with a warning of a field, did no better than predicting no change, and those with a gap of over 6 eV were about 1.2 eV off. The work and the dipole are unchecked. About a fifth of the library was added after this comparison: most of its magnets, ordered alloys and semimetals, every crystal of over 24 atoms, and those with Pr, Nd or a noble gas.", "properties": {"valence offset": {"bar": "missed, with a mean error in a change of 0.92 eV, against a bar of 0.35 and 1.76 for predicting no change", "least_change_taken_as_resolved": "0.95 eV"}, "conduction offset": {"bar": "missed, with a mean error in a change of 0.70 eV, against a bar of 0.35 and 1.42 for predicting no change", "least_change_taken_as_resolved": "0.95 eV"}}}, "known_limit": "Our DFT code often warns that a k-mesh, which is shifted off Γ, lacks the crystal's symmetry. For 107 bulk crystals with that warning, the HSE06 gaps were within 0.1 eV of VASP's. Its effect on the slabs is untested.", "warnings": ["Nothing tests how far the two crystals would react in time, or whether this interface could be grown. Other faces, endings or oxygen contents can give very different values."], "caution": "Some of these results are doubtful; see the notes after them.", "substrate": {"formula": "SrS", "space_group": "Fm-3m", "lattice_lengths_A": [6.025, 6.025, 6.025], "face": "(100)", "cells_in_the_ending": 1, "outer_planes_before_relaxing": "SrS, SrS at 3.0 Å", "on_the_relaxed_bare_face": "each element's outermost atom lies at a depth of 0.0 Å for S and 0.1 Å for Sr", "hse06_gap_eV": 3.42, "r2scan_rvv10_gap_without_spin_orbit_coupling_eV": 2.86, "spin_orbit_coupling_included": true, "bare_ionisation_energy_eV": 5.22, "bare_electron_affinity_eV": 1.8}, "film": {"formula": "CdCN2", "space_group": "R-3m", "lattice_lengths_A": [3.533, 3.533, 14.586], "face": "(01-12)", "cells_in_the_ending": 1, "outer_planes_before_relaxing": "N, CdC at 0.5 Å, N at 1.0 Å, N at 2.8 Å", "on_the_relaxed_bare_face": "each element's outermost atom lies at a depth of 0.0 Å for N, 0.4 Å for C and 0.5 Å for Cd", "note": "The lattice lengths are the unstrained crystal's, and the bare levels the strained film's.", "hse06_gap_eV": 3.6, "r2scan_rvv10_gap_without_spin_orbit_coupling_eV": 2.73, "spin_orbit_coupling_included": true, "bare_ionisation_energy_eV": 5.81, "bare_electron_affinity_eV": 2.21}, "fit": "6 cells of CdCN₂(01-12) on 6 of SrS(100), with [4-1-3-1] along [011], in 108.9 Å² and 240 atoms; the film is strained by +2.0% and −4.5% in the plane and +2.8% along its normal", "values": {"valence_offset_eV": -0.31, "conduction_offset_eV": -0.13, "work_of_separation_J_per_m2": 0.55, "shortest_distance_across_A": 2.63, "interface_dipole_eV": 0.28, "alignment": "between types I and II, as the two conduction edges are nearly level"}, "standard_errors": {}, "definitions": {"valence_offset_eV": "The film's valence edge less the substrate's.", "conduction_offset_eV": "The film's conduction edge less the substrate's.", "work_of_separation_J_per_m2": "The energy to part the interface into two relaxed slabs, with the film still strained.", "shortest_distance_across_A": "The shortest distance between an atom of the substrate and one of the film.", "interface_dipole_eV": "How far joining raises the film's levels against the substrate's, from where a common vacuum level puts them."}, "search": ["the learned potential PET-MAD, with D3's dispersion, relaxed 32 placings, and has a work of separation of 0.51 J/m² for this one", "SrS ends, before relaxing and in one cell of its face, in SrS, SrS at 3.0 Å", "CdCN₂ ends, before relaxing and in one cell of its face, in N, CdC at 0.5 Å, N at 1.0 Å, N at 2.8 Å"], "other_endings": [], "bonding": "shortest distance across 2.63 Å (N–Sr, the film's atom first); contacts within 1.17 times their covalent radii and 0.7 Å of both atoms' shortest: N–Sr 4.6 per nm² at 2.63–3.01 Å, Cd–S 1.8 per nm² at 2.67–2.75 Å, Cd–Sr 0.9 per nm² at 3.48 Å", "structure": {"cell_A": [[8.521, 0.0, 0.0], [0.0, 12.781, 0.0], [0.0, 0.0, 50.4]], "symbols": "Sr S Sr S Sr S Sr S Sr S Sr S Sr S Sr S Sr S Sr S Sr S Sr S Sr S Sr S Sr S Sr S Sr S Sr S Sr S Sr S Sr S Sr S Sr S Sr S Sr S Sr S Sr S Sr S Sr S Sr S Sr S Sr S Sr S Sr S Sr S Sr S N Cd C N N Cd C N N Cd C N N Cd C N N Cd C N N Cd C N N Cd C N N Cd C N N Cd C N N Cd C N N Cd C N N Cd C N N Cd C N N Cd C N N Cd C N N Cd C N N Cd C N N Cd C N N Cd C N N Cd C N N Cd C N N Cd C N N Cd C N N Cd C N N Cd C N N Cd C N N Cd C N N Cd C N N Cd C N N Cd C N N Cd C N N Cd C N N Cd C N N Cd C N N Cd C N N Cd C N N Cd C N N Cd C N N Cd C N N Cd C N N Cd C N N Cd C N", "substrate_atoms": 72, "positions_from_the_learned_potential_A": [[2.13, 2.13, 7.27], [0.0, 4.26, 7.23], [0.0, 0.0, 10.21], [2.13, 2.13, 10.23], [2.13, 2.13, 13.24], [0.0, 0.0, 13.24], [0.0, 0.0, 16.25], [2.13, 2.13, 16.25], [2.13, 2.13, 19.29], [0.01, 12.76, 19.27], [0.12, 12.74, 22.3], [2.12, 2.15, 22.3], [2.13, 6.39, 7.27], [0.0, 8.52, 7.23], [0.0, 4.26, 10.21], [2.13, 6.39, 10.23], [2.13, 6.39, 13.24], [-0.0, 4.26, 13.24], [-0.0, 4.26, 16.25], [2.13, 6.39, 16.25], [2.12, 6.4, 19.28], [0.01, 4.25, 19.22], [8.44, 4.26, 22.27], [2.11, 6.4, 22.19], [2.13, 10.65, 7.27], [0.0, 0.0, 7.23], [0.0, 8.52, 10.21], [2.13, 10.65, 10.23], [2.13, 10.65, 13.24], [-0.0, 8.52, 13.24], [-0.0, 8.52, 16.25], [2.13, 10.65, 16.25], [2.15, 10.64, 19.27], [8.49, 8.54, 19.23], [0.05, 8.5, 22.26], [2.19, 10.6, 22.16], [6.39, 2.13, 7.27], [4.26, 4.26, 7.23], [4.27, 0.0, 10.21], [6.39, 2.13, 10.23], [6.39, 2.13, 13.24], [4.26, -0.0, 13.24], [4.26, -0.0, 16.25], [6.39, 2.13, 16.25], [6.4, 2.12, 19.28], [4.26, 0.01, 19.28], [4.28, 0.07, 22.33], [6.45, 2.09, 22.16], [6.39, 6.39, 7.27], [4.26, 8.52, 7.23], [4.27, 4.26, 10.21], [6.39, 6.39, 10.23], [6.39, 6.39, 13.24], [4.26, 4.26, 13.24], [4.26, 4.26, 16.25], [6.39, 6.39, 16.25], [6.4, 6.38, 19.28], [4.25, 4.25, 19.22], [4.22, 4.28, 22.24], [6.4, 6.38, 22.22], [6.39, 10.65, 7.27], [4.26, 0.0, 7.23], [4.27, 8.52, 10.21], [6.39, 10.65, 10.23], [6.39, 10.65, 13.24], [4.26, 8.52, 13.24], [4.26, 8.52, 16.25], [6.39, 10.65, 16.25], [6.39, 10.66, 19.33], [4.29, 8.53, 19.22], [4.29, 8.47, 22.25], [6.36, 10.7, 22.53], [2.03, 12.1, 43.17], [1.4, 9.96, 42.66], [1.44, 0.3, 42.75], [3.68, 9.81, 42.32], [4.08, 12.27, 40.34], [3.53, 10.03, 39.91], [0.68, 11.11, 39.84], [0.12, 12.08, 39.33], [3.29, 10.4, 37.59], [8.38, 12.38, 37.01], [2.7, 11.31, 37.01], [2.11, 12.2, 36.43], [2.51, 1.99, 34.69], [1.91, 12.49, 34.11], [1.91, 9.28, 34.11], [1.32, 10.18, 33.53], [1.72, 12.75, 31.79], [1.13, 10.46, 31.21], [1.13, 0.87, 31.21], [3.38, 10.29, 30.63], [3.68, 0.16, 28.78], [3.15, 10.65, 28.26], [0.34, 11.71, 28.49], [8.3, 12.71, 28.07], [3.05, 10.8, 25.78], [8.21, 12.6, 25.81], [2.36, 11.7, 25.31], [1.67, 12.62, 24.85], [2.03, 5.71, 43.17], [1.4, 3.57, 42.66], [1.44, 6.69, 42.75], [3.68, 3.42, 42.32], [4.08, 5.88, 40.34], [3.53, 3.64, 39.91], [0.68, 4.72, 39.84], [0.12, 5.69, 39.33], [3.29, 4.01, 37.59], [8.38, 5.99, 37.01], [2.7, 4.91, 37.01], [2.11, 5.81, 36.43], [2.51, 8.38, 34.69], [1.91, 6.1, 34.11], [1.91, 2.89, 34.11], [1.32, 3.79, 33.53], [1.72, 6.36, 31.79], [1.13, 4.07, 31.21], [1.13, 7.26, 31.21], [3.38, 3.9, 30.63], [3.68, 6.5, 28.83], [3.17, 4.23, 28.37], [0.33, 5.35, 28.36], [8.26, 6.31, 27.87], [3.4, 4.31, 24.75], [8.26, 6.3, 25.53], [2.72, 5.21, 25.26], [2.04, 6.06, 25.79], [4.87, 1.45, 43.17], [4.24, 12.09, 42.66], [4.28, 2.43, 42.75], [6.52, 11.94, 42.32], [6.92, 1.62, 40.34], [6.37, 12.16, 39.91], [3.52, 0.45, 39.84], [2.96, 1.43, 39.33], [6.13, 12.53, 37.59], [2.7, 1.73, 37.01], [5.54, 0.65, 37.01], [4.95, 1.55, 36.43], [5.35, 4.12, 34.69], [4.75, 1.84, 34.11], [4.75, 11.41, 34.11], [4.16, 12.31, 33.53], [4.56, 2.1, 31.79], [3.97, 12.59, 31.21], [3.97, 3.0, 31.21], [6.22, 12.42, 30.63], [6.55, 2.24, 28.84], [5.96, 12.7, 28.34], [3.17, 1.13, 28.23], [2.65, 2.09, 27.66], [6.01, 12.72, 25.91], [2.45, 2.1, 25.1], [5.36, 0.9, 25.47], [4.72, 1.83, 25.04], [4.87, 7.84, 43.17], [4.24, 5.7, 42.66], [4.28, 8.82, 42.75], [6.52, 5.55, 42.32], [6.92, 8.01, 40.34], [6.37, 5.77, 39.91], [3.52, 6.85, 39.84], [2.96, 7.82, 39.33], [6.13, 6.14, 37.59], [2.7, 8.12, 37.01], [5.54, 7.04, 37.01], [4.95, 7.94, 36.43], [5.35, 10.51, 34.69], [4.75, 8.23, 34.11], [4.75, 5.02, 34.11], [4.16, 5.92, 33.53], [4.56, 8.49, 31.79], [3.97, 6.2, 31.21], [3.97, 9.39, 31.21], [6.22, 6.03, 30.63], [6.57, 8.6, 28.85], [5.97, 6.37, 28.32], [3.09, 7.45, 28.32], [2.51, 8.41, 27.81], [5.91, 6.55, 25.94], [2.51, 8.37, 25.49], [5.29, 7.45, 25.4], [4.66, 8.37, 24.87], [7.71, 3.58, 43.17], [7.08, 1.44, 42.66], [7.12, 4.56, 42.75], [0.84, 1.29, 42.32], [1.23, 3.75, 40.34], [0.69, 1.51, 39.91], [6.36, 2.58, 39.84], [5.8, 3.56, 39.33], [0.45, 1.88, 37.59], [5.54, 3.86, 37.01], [8.38, 2.78, 37.01], [7.79, 3.68, 36.43], [8.19, 6.25, 34.69], [7.59, 3.97, 34.11], [7.59, 0.76, 34.11], [7.0, 1.66, 33.53], [7.4, 4.23, 31.79], [6.81, 1.94, 31.21], [6.81, 5.13, 31.21], [0.54, 1.77, 30.63], [0.9, 4.38, 28.84], [0.38, 2.15, 28.33], [5.96, 3.17, 28.31], [5.38, 4.12, 27.77], [0.23, 2.27, 25.92], [5.48, 4.11, 25.49], [8.2, 3.24, 25.42], [7.65, 4.21, 24.89], [7.71, 9.97, 43.17], [7.08, 7.83, 42.66], [7.12, 10.95, 42.75], [0.84, 7.68, 42.32], [1.23, 10.14, 40.34], [0.69, 7.9, 39.91], [6.36, 8.98, 39.84], [5.8, 9.95, 39.33], [0.45, 8.27, 37.59], [5.54, 10.25, 37.01], [8.38, 9.18, 37.01], [7.79, 10.07, 36.43], [8.19, 12.64, 34.69], [7.59, 10.36, 34.11], [7.59, 7.15, 34.11], [7.0, 8.05, 33.53], [7.4, 10.62, 31.79], [6.81, 8.33, 31.21], [6.81, 11.52, 31.21], [0.54, 8.16, 30.63], [0.91, 10.71, 28.89], [0.3, 8.5, 28.41], [5.96, 9.55, 28.35], [5.36, 10.48, 27.83], [0.36, 8.37, 24.87], [5.44, 10.51, 25.36], [8.29, 9.35, 25.37], [7.73, 10.29, 25.87]], "relaxed_positions_A": [[2.13, 2.13, 7.27], [0.0, 4.26, 7.23], [0.0, 0.0, 10.21], [2.13, 2.13, 10.23], [2.13, 2.13, 13.24], [0.0, 0.0, 13.24], [0.0, 0.0, 16.25], [2.13, 2.13, 16.25], [2.13, 2.14, 19.25], [0.01, 12.76, 19.29], [0.1, 12.75, 22.26], [2.1, 2.16, 22.31], [2.13, 6.39, 7.27], [0.0, 8.52, 7.23], [0.0, 4.26, 10.21], [2.13, 6.39, 10.23], [2.13, 6.39, 13.24], [0.0, 4.26, 13.24], [0.0, 4.26, 16.25], [2.13, 6.39, 16.25], [2.12, 6.41, 19.26], [0.01, 4.26, 19.24], [8.44, 4.28, 22.24], [2.1, 6.42, 22.22], [2.13, 10.65, 7.27], [0.0, 0.0, 7.23], [0.0, 8.52, 10.21], [2.13, 10.65, 10.23], [2.13, 10.65, 13.24], [0.0, 8.52, 13.24], [0.0, 8.52, 16.25], [2.13, 10.65, 16.25], [2.15, 10.64, 19.26], [8.49, 8.55, 19.25], [0.04, 8.52, 22.26], [2.19, 10.6, 22.17], [6.39, 2.13, 7.27], [4.26, 4.26, 7.23], [4.27, 0.0, 10.21], [6.39, 2.13, 10.23], [6.39, 2.13, 13.24], [4.26, 0.0, 13.24], [4.26, 0.0, 16.25], [6.39, 2.13, 16.25], [6.4, 2.13, 19.26], [4.26, 0.01, 19.3], [4.26, 0.07, 22.31], [6.44, 2.1, 22.18], [6.39, 6.39, 7.27], [4.26, 8.52, 7.23], [4.27, 4.26, 10.21], [6.39, 6.39, 10.23], [6.39, 6.39, 13.24], [4.26, 4.26, 13.24], [4.26, 4.26, 16.25], [6.39, 6.39, 16.25], [6.4, 6.39, 19.26], [4.24, 4.26, 19.24], [4.21, 4.3, 22.22], [6.4, 6.39, 22.26], [6.39, 10.65, 7.27], [4.26, 0.0, 7.23], [4.27, 8.52, 10.21], [6.39, 10.65, 10.23], [6.39, 10.65, 13.24], [4.26, 8.52, 13.24], [4.26, 8.52, 16.25], [6.39, 10.65, 16.25], [6.38, 10.66, 19.27], [4.3, 8.53, 19.24], [4.28, 8.48, 22.23], [6.34, 10.72, 22.64], [2.05, 12.08, 43.09], [1.42, 9.94, 42.58], [1.46, 0.28, 42.67], [3.7, 9.79, 42.24], [4.09, 12.25, 40.26], [3.54, 10.01, 39.83], [0.7, 11.08, 39.75], [0.14, 12.05, 39.25], [3.31, 10.38, 37.51], [8.39, 12.36, 36.93], [2.72, 11.28, 36.93], [2.12, 12.18, 36.35], [2.52, 1.97, 34.61], [1.93, 12.46, 34.03], [1.93, 9.26, 34.03], [1.34, 10.16, 33.45], [1.74, 12.73, 31.71], [1.15, 10.44, 31.13], [1.15, 0.85, 31.13], [3.4, 10.27, 30.55], [3.67, 0.14, 28.75], [3.14, 10.65, 28.16], [0.35, 11.71, 28.42], [8.32, 12.71, 27.98], [3.03, 10.79, 25.78], [8.18, 12.61, 25.71], [2.34, 11.68, 25.31], [1.66, 12.6, 24.83], [2.05, 5.69, 43.09], [1.42, 3.55, 42.58], [1.46, 6.67, 42.67], [3.7, 3.4, 42.24], [4.09, 5.86, 40.26], [3.54, 3.62, 39.83], [0.7, 4.69, 39.75], [0.14, 5.66, 39.25], [3.31, 3.99, 37.51], [8.39, 5.96, 36.93], [2.72, 4.89, 36.93], [2.12, 5.79, 36.35], [2.52, 8.36, 34.61], [1.93, 6.07, 34.03], [1.93, 2.87, 34.03], [1.34, 3.77, 33.45], [1.74, 6.34, 31.71], [1.15, 4.05, 31.13], [1.15, 7.24, 31.13], [3.4, 3.88, 30.55], [3.66, 6.49, 28.78], [3.15, 4.25, 28.26], [0.32, 5.35, 28.29], [8.26, 6.3, 27.79], [3.38, 4.3, 24.77], [8.25, 6.31, 25.43], [2.71, 5.2, 25.27], [2.03, 6.06, 25.8], [4.89, 1.43, 43.09], [4.26, 12.07, 42.58], [4.3, 2.41, 42.67], [6.54, 11.92, 42.24], [6.93, 1.6, 40.26], [6.38, 12.14, 39.83], [3.54, 0.43, 39.75], [2.98, 1.4, 39.25], [6.15, 12.51, 37.51], [2.71, 1.7, 36.93], [5.56, 0.63, 36.93], [4.96, 1.53, 36.35], [5.36, 4.1, 34.61], [4.77, 1.81, 34.03], [4.77, 11.39, 34.03], [4.18, 12.29, 33.45], [4.58, 2.08, 31.71], [3.99, 12.57, 31.13], [3.99, 2.98, 31.13], [6.24, 12.4, 30.55], [6.54, 2.23, 28.78], [5.96, 12.68, 28.26], [3.18, 1.13, 28.19], [2.67, 2.09, 27.62], [5.99, 12.72, 25.91], [2.43, 2.09, 24.96], [5.33, 0.89, 25.45], [4.68, 1.8, 24.99], [4.89, 7.82, 43.09], [4.26, 5.68, 42.58], [4.3, 8.8, 42.67], [6.54, 5.53, 42.24], [6.93, 7.99, 40.26], [6.38, 5.75, 39.83], [3.54, 6.82, 39.75], [2.98, 7.79, 39.25], [6.15, 6.12, 37.51], [2.71, 8.09, 36.93], [5.56, 7.02, 36.93], [4.96, 7.92, 36.35], [5.36, 10.49, 34.61], [4.77, 8.2, 34.03], [4.77, 5.0, 34.03], [4.18, 5.9, 33.45], [4.58, 8.47, 31.71], [3.99, 6.18, 31.13], [3.99, 9.37, 31.13], [6.24, 6.01, 30.55], [6.57, 8.59, 28.8], [5.97, 6.36, 28.23], [3.07, 7.44, 28.26], [2.5, 8.39, 27.73], [5.91, 6.53, 25.92], [2.51, 8.36, 25.38], [5.29, 7.44, 25.39], [4.66, 8.36, 24.85], [7.73, 3.56, 43.09], [7.1, 1.42, 42.58], [7.14, 4.54, 42.67], [0.86, 1.27, 42.24], [1.25, 3.73, 40.26], [0.7, 1.49, 39.83], [6.38, 2.56, 39.75], [5.82, 3.53, 39.25], [0.47, 1.86, 37.51], [5.55, 3.83, 36.93], [8.4, 2.76, 36.93], [7.8, 3.66, 36.35], [8.2, 6.23, 34.61], [7.61, 3.94, 34.03], [7.61, 0.74, 34.03], [7.02, 1.64, 33.45], [7.42, 4.21, 31.71], [6.83, 1.92, 31.13], [6.83, 5.11, 31.13], [0.56, 1.75, 30.55], [0.89, 4.38, 28.78], [0.39, 2.14, 28.24], [5.96, 3.16, 28.25], [5.39, 4.1, 27.69], [0.23, 2.26, 25.89], [5.48, 4.11, 25.39], [8.21, 3.23, 25.4], [7.66, 4.21, 24.87], [7.73, 9.95, 43.09], [7.1, 7.81, 42.58], [7.14, 10.93, 42.67], [0.86, 7.66, 42.24], [1.25, 10.12, 40.26], [0.7, 7.88, 39.83], [6.38, 8.95, 39.75], [5.82, 9.92, 39.25], [0.47, 8.25, 37.51], [5.55, 10.22, 36.93], [8.4, 9.15, 36.93], [7.8, 10.05, 36.35], [8.2, 12.62, 34.61], [7.61, 10.33, 34.03], [7.61, 7.13, 34.03], [7.02, 8.03, 33.45], [7.42, 10.6, 31.71], [6.83, 8.31, 31.13], [6.83, 11.5, 31.13], [0.56, 8.14, 30.55], [0.9, 10.7, 28.84], [0.28, 8.52, 28.31], [5.95, 9.53, 28.29], [5.36, 10.45, 27.76], [0.33, 8.39, 24.87], [5.47, 10.52, 25.24], [8.29, 9.36, 25.42], [7.75, 10.3, 25.96]], "largest_force_eV_per_A": 0.113}, "notes_on_the_results": {"warnings": ["The joined cell has rearranged, moving an atom of N in CdCN₂ by 1.2 Å, and another search could end elsewhere."]}, "run_times": ["structure search with the learned potential PET-MAD and D3 (240 atoms): 701 s on 16 vCPUs (AMD EPYC).", "r²SCAN+rVV10 potentials and edges of a bulk crystal in our DFT code, 2 runs (2 to 4 atoms): 4 s each on 16 vCPUs (AMD EPYC).", "HSE06 band edges of a bulk crystal in our DFT code, 2 runs (2 to 4 atoms): 4 to 6 s each on 16 vCPUs (AMD EPYC).", "r²SCAN+rVV10 relaxation of a slab in our DFT code, 3 runs (72 to 240 atoms): 47 to 1,171 s each on 16 vCPUs (AMD EPYC).", "r²SCAN+rVV10 single point of a slab in our DFT code, 3 runs (72 to 240 atoms): 43 to 429 s each on 16 vCPUs (AMD EPYC, Intel Xeon)."]}